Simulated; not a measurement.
{"film": "amorphous In–Ga–Sn oxide (In:Ga:Sn = 4:1:1)", "defect": "an oxygen vacancy", "series": "Oxygen vacancies in amorphous In–Ga–Sn oxide (In:Ga:Sn = 4:1:1), from site to site", "method": "Plane-wave PAW DFT in our DFT code, at the one k-point (¼, ¼, ¼) and at the film's own fixed lattice. r²SCAN found the structures, with the middle of a smooth cutoff at 330 eV in the searches and then at 540 eV. HSE06, DD-PBE0 and HISS are single points at those structures, at 510 eV. DD-PBE0 has 1/ε∞ = 0.254 of exact exchange, by the film's calculated ε∞, and HISS is a double range-separated hybrid. An even number of electrons was relaxed without spin, and then tested for a lower magnetic state in r²SCAN, but in the hybrids only at saddles with a narrow gap. \"HSE06, relaxed\" is no single point, but has each structure converged again in HSE06. At each charge DFT relaxed starting structures about the site, and for a full shell that stayed there a learned potential proposed more. The lowest form at the site was taken, which needn't be the lowest in the cell. Where hops were searched, it then settled, step by step, into any lower minimum that it reaches with its electrons kept, either over less than 0.2 eV or, if that minimum is no hop away, by a way no higher than its lowest hop. Values are for the settled form unless they say otherwise. A vacancy lies at that O site of the perfect film which is left over when all O are matched to those by the least movement, so it can move while trapped electrons stay on some of the same metals. An ionised one often settles at another site, and its main level then includes that move. Annealing, which wasn't done, would let an ionised one find lower sites and the glass close up further about it, and so raise its levels. Where no other start held two electrons, some moved metals or an O by 1 to 3 Å to make room for them, and how fast such a form arises is unknown. A hop moves an O or H by over 1.5 Å to another site, or changes what an H is bonded to. It keeps any trapped electrons at every minimum and saddle on its way, and in r²SCAN has a barrier back of at least 0.15 eV. Its barrier is r²SCAN's highest saddle over the start, with no zero-point energy or correction for images. Where it has several, those within 0.1 eV of that one were tested too, and some lower ones, as where its prefactor is large. Its rate adds the waiting time over any of them that lengthens the wait by a quarter or more in some method. An untested one may still be the slowest. A rate is along that one way, and counts no time in any minimum but the start. A hop's end may fall further. A single hop may be undone, so these aren't the activation energies of diffusion. Climbing-image nudged elastic bands (NEBs) ran towards the likeliest neighbouring minima. A saddle was sought at each hump, and any that converged was relaxed down both sides, until saddles, or NEBs with no hump, joined the two ends, or a few rounds had run. The lowest hops found are given, with each sort of end in turn. Rates are from harmonic transition-state theory with quantum modes and no thermal expansion, times Skodje and Truhlar's tunnelling factor for a parabolic barrier. A prefactor is one saddle's rate divided by exp(−barrier/kT), so it includes the zero-point energy, which the barrier leaves out. Every method's rate has r²SCAN's prefactor, in which any other mode within 15 cm⁻¹ of zero counts as 15. The modes are the whole cell's, at the lower cutoff. Structures and charges are r²SCAN's. A metal counts as bonded to O and to H within 2.65 and 2.45 Å for In, 2.35 and 2.2 Å for Ga and 2.6 and 2.35 Å for Sn. A bond to O is broken or made if it passes that by 0.15 Å on both sides. Coordinates are in Å from the O, the vacant site, the H or the middle of two H.", "film's_making": "The film is modelled by 6 cubic and periodic cells of 155 atoms, with no surface and no hydrogen of their own. They're fully oxidised (In at +3, Ga at +3, Sn at +4), so no cation dopes them, and they have no carriers. A learned potential cooled each from a melt, at 30 K/ps from 1,900 to 700 K, at no pressure. Its cations began mixed at random, and cells so small can't show whether they would separate. r²SCAN relaxed the cells to zero pressure, though a cube keeps a shear stress, mostly of 1 to 2 GPa, and aged them: it put a vacancy (neutral, and +2) or a proton at each O, or a hydride beside each metal atom, relaxed, undid that and relaxed again, and kept forms that were over 0.04 eV lower with no O–O or metal–metal bond. A wider search can still find lower ones. A sputtered or ALD film isn't made so, and its structure may differ.", "known_errors": "A random sample of defects was repeated, across some tens of amorphous oxides of In or Sn with various other cations. At the same structures, 55 r²SCAN barriers differed in VASP by 0.04 eV (root mean square; 5% of their mean). Against the RPA at the same structures, 227 barriers differed by 14% of their mean in r²SCAN, 8% in HSE06, 7% in DD-PBE0 and 18% in HISS (root mean squares). On average r²SCAN's were 7% lower, and HISS's 7% higher. The following tests are of the same methods in amorphous In–Ga–Zn oxides, and not in this film. At 34 sites r²SCAN's search was repeated with twice the effort and another seed. Of their 50 lowest barriers, 37 stayed within 0.05 eV. The rest moved by a median of 24%, and three several-fold, mostly as the defect began in another form. At the full cutoff and with opposite finite differences, 12 hops' r²SCAN prefactors moved by 0.08 of a decade (root mean square; 20%), but the harmonic approximation itself wasn't tested. Converged again in cells eight times as large, in r²SCAN at the lower cutoff, 61 barriers moved by 0.10 eV (root mean square; 12% of their mean), and most where the defect rearranges the film widely. Nine more had saddles whose filled level lay over r²SCAN's conduction edge or within 0.3 eV of it, and at least four of those ionised. Even with their electrons kept at the defect, the nine fell by 25% on average (17% in HSE06 at those structures), and two by over 75%. ", "lab_check": "Nothing that this method gives for defects in this film has been checked against measurements. Against six measured amorphous oxides with Sn or Mg, HSE06's gaps were on average 31% too narrow, and HISS's and DD-PBE0's 12 and 15% off (root mean squares). What follows is of the same method in oxides of In, Ga and Zn alone. We found no measured barrier or rate that is known to be this defect's, so these values are unchecked. Models of films' anneals and transistors' drift that were built on like calculations have missed their tests against measurements.", "cell": {"atoms": "In40 Ga10 Sn10 O95", "side_Å": 12.67, "film's_density_g/cm³": 6.61}, "site": "cell 4, site 70 (In3), an O that was chosen at random, apart from its cell's others", "charges": [{"charge": "+2", "start": {"vacant_O_site_in_the_perfect_film": {"its_metals_(and_how_many_O_each_has)": "In at 2.10 Å (6 O), In at 2.12 Å (6 O), In at 2.20 Å (6 O)", "Bader_charge_e": -1.31, "electron's_potential_energy_over_the_mean_at_O_eV": 0.64}}, "search": "12 relaxations at neighbouring places, 14 NEBs and 15 saddles", "hops": [{"hop": "the vacancy moves", "saddles_on_the_way": 2, "film's_change": {"furthest_move": "O by 2.14 Å", "move_over_0.5_Å": "1 O and 4 In", "bonds_broken": "4 In–O", "bonds_made": "6 In–O"}, "saddle": {"its_unstable_mode_moves_most": "O", "moving_O's_metals": "In at 1.98 Å (5 O), In at 2.01 Å (5 O)", "atoms_within_3.5_Å_of_the_moving_O_xyz": "O 0.00 0.00 0.00; In -0.52 0.85 1.71; In 0.39 0.77 -1.82; O -0.90 -1.95 1.47; O 1.60 -2.07 -0.87; In 2.92 -0.78 -0.03; O 2.50 0.69 -1.62; In 0.01 -3.09 0.03; O -0.54 2.61 -1.60; O 0.17 -0.94 -3.09; O -1.42 2.73 1.04; In -2.90 -1.38 0.64; O -2.89 0.32 1.85; O 0.80 -0.49 3.36; O 1.86 2.83 0.82", "imaginary_wavenumber_cm⁻¹": 129}, "end": {"metals_about_the_emptied_site": "In3"}, "end_over_the_start_eV": {"r²SCAN": 0.02, "HSE06": 0.15, "DD-PBE0": 0.15, "HISS": 0.27, "HSE06, relaxed": 0.15}, "barrier_eV": {"r²SCAN": 0.8, "HSE06": 0.91, "DD-PBE0": 0.91, "HISS": 1.06, "HSE06, relaxed": 0.88}, "barrier's_range_across_methods": {"eV": 0.27, "percent_of_their_mean": 30}, "zero-point_change_eV": -0.04, "rates": {"100 °C": {"prefactor_THz": 42.0, "log10_of_the_rate_per_second": {"r²SCAN": 2.9, "HSE06": 1.4, "DD-PBE0": 1.3, "HISS": -0.8, "HSE06, relaxed": 1.7}, "range_in_decades": 3.6}, "250 °C": {"prefactor_THz": 37.0, "log10_of_the_rate_per_second": {"r²SCAN": 5.9, "HSE06": 4.8, "DD-PBE0": 4.8, "HISS": 3.3, "HSE06, relaxed": 5.1}, "range_in_decades": 2.6}, "400 °C": {"prefactor_THz": 35.0, "log10_of_the_rate_per_second": {"r²SCAN": 7.6, "HSE06": 6.8, "DD-PBE0": 6.7, "HISS": 5.6, "HSE06, relaxed": 6.9}, "range_in_decades": 2.0}}}, {"hop": "the vacancy moves", "saddles_on_the_way": 2, "film's_change": {"furthest_move": "O by 1.95 Å", "move_over_0.5_Å": "3 O and 2 In", "bonds_broken": "3 In–O and 1 Ga–O", "bonds_made": "3 In–O"}, "saddle": {"its_unstable_mode_moves_most": "O", "moving_O's_metals": "In at 2.04 Å (5 O), In at 2.06 Å (6 O)", "atoms_within_3.5_Å_of_the_moving_O_xyz": "O 0.00 0.00 0.00; In 1.47 -0.97 1.04; In -2.00 0.44 0.22; O -2.07 -1.44 1.26; O 1.37 1.12 -2.29; O 2.82 -0.97 -0.44; In 0.56 2.20 2.09; O 1.48 0.44 2.67; In -1.29 -2.83 -0.02; O -2.30 0.55 -2.03; O -1.62 1.78 2.00; O 0.91 -3.17 0.61; In 2.23 -0.78 -2.39", "imaginary_wavenumber_cm⁻¹": 169}, "end": {"metals_about_the_emptied_site": "In4"}, "end_over_the_start_eV": {"r²SCAN": 0.49, "HSE06": 0.44, "DD-PBE0": 0.44, "HISS": 0.35}, "barrier_eV": {"r²SCAN": 1.26, "HSE06": 1.2, "DD-PBE0": 1.2, "HISS": 1.1, "HSE06, relaxed": 1.15}, "barrier's_range_across_methods": {"eV": 0.16, "percent_of_their_mean": 13}, "zero-point_change_eV": 0.02, "rates": {"100 °C": {"prefactor_THz": 10.0, "log10_of_the_rate_per_second": {"r²SCAN": -4.0, "HSE06": -3.2, "DD-PBE0": -3.2, "HISS": -1.8, "HSE06, relaxed": -2.6}, "range_in_decades": 2.2}, "250 °C": {"prefactor_THz": 12.0, "log10_of_the_rate_per_second": {"r²SCAN": 1.0, "HSE06": 1.6, "DD-PBE0": 1.5, "HISS": 2.5, "HSE06, relaxed": 2.0}, "range_in_decades": 1.5}, "400 °C": {"prefactor_THz": 13.0, "log10_of_the_rate_per_second": {"r²SCAN": 3.7, "HSE06": 4.2, "DD-PBE0": 4.2, "HISS": 4.9, "HSE06, relaxed": 4.5}, "range_in_decades": 1.2}}, "notes": ["At the end, relaxing in HSE06 led to another structure, with a move of 1.6 Å, so that has no value."]}, {"hop": "the vacancy moves", "saddles_on_the_way": 2, "film's_change": {"furthest_move": "O by 3.05 Å", "move_over_0.5_Å": "6 O and 3 In", "bonds_broken": "5 In–O and 1 Sn–O", "bonds_made": "7 In–O"}, "saddle": {"its_unstable_mode_moves_most": "O", "moving_O's_metals": "In at 2.05 Å (6 O), In at 2.19 Å (6 O)", "atoms_within_3.5_Å_of_the_moving_O_xyz": "O 0.00 0.00 0.00; In 1.92 -0.69 -0.19; In -1.88 -0.65 -0.93; O -0.45 -0.21 -2.51; Sn 0.21 1.63 -2.03; O -2.58 0.96 0.25; O 0.30 1.71 2.39; O -0.50 2.93 -0.60; O 2.07 0.83 -2.08; O 2.45 -0.44 1.81; O 1.70 -2.22 -1.72; In 1.00 -0.39 3.17; In -2.08 1.12 2.40; In -1.47 -2.39 2.05", "imaginary_wavenumber_cm⁻¹": 170}, "end": {"metals_about_the_emptied_site": "In2Sn"}, "end_over_the_start_eV": {"r²SCAN": 0.12, "HSE06": 0.3, "DD-PBE0": 0.3, "HISS": 0.48, "HSE06, relaxed": 0.28}, "barrier_eV": {"r²SCAN": 1.49, "HSE06": 1.78, "DD-PBE0": 1.79, "HISS": 2.18, "HSE06, relaxed": 1.75}, "barrier's_range_across_methods": {"eV": 0.69, "percent_of_their_mean": 38}, "zero-point_change_eV": -0.08, "rates": {"100 °C": {"prefactor_THz": 150.0, "log10_of_the_rate_per_second": {"r²SCAN": -5.9, "HSE06": -9.9, "DD-PBE0": -10.1, "HISS": -15.2, "HSE06, relaxed": -9.5}, "range_in_decades": 9.3}, "250 °C": {"prefactor_THz": 120.0, "log10_of_the_rate_per_second": {"r²SCAN": -0.3, "HSE06": -3.1, "DD-PBE0": -3.2, "HISS": -6.9, "HSE06, relaxed": -2.8}, "range_in_decades": 6.6}, "400 °C": {"prefactor_THz": 100.0, "log10_of_the_rate_per_second": {"r²SCAN": 2.9, "HSE06": 0.7, "DD-PBE0": 0.6, "HISS": -2.3, "HSE06, relaxed": 0.9}, "range_in_decades": 5.1}}}]}, {"charge": "0", "start": {"vacant_O_site_in_the_perfect_film": {"its_metals_(and_how_many_O_each_has)": "In at 2.10 Å (6 O), In at 2.12 Å (6 O), In at 2.20 Å (6 O)", "Bader_charge_e": -1.31, "electron's_potential_energy_over_the_mean_at_O_eV": 0.64}, "trapped_electrons": {"of_the_highest_filled_level": "In with 4 O has 23% (and gains 0.69 e), In with 5 O has 12% (and gains 0.38 e)", "closest_of_those_metals": "In–In at 2.96 Å, against 3.65 in the perfect film"}}, "search": "13 relaxations at neighbouring places, 12 NEBs and 14 saddles", "ionising": "It can give electrons to the conduction band. In r²SCAN the lowest such way found has its top 0.10 eV over the start. That is only an upper bound, and has no rate, since the band lies well over its true edge at this k-point.", "hops": "None with a converged saddle and its electrons trapped all the way was found within about 3.5 eV, which doesn't show that there is none.", "notes": ["The search went on past any minimum in which its electrons stayed on the same two metals, or in the same lone pair of a Sn, Sb or Ge, and counted that as its own site."]}], "note_on_the_runs": "A run of rough relaxations has up to four, with the time of all and the steps of the longest.", "run_times": ["rough r²SCAN relaxations of a search, in our DFT code, 7 runs (154 atoms): 253 to 1,286 s each on 4 vCPUs (AMD EPYC, Intel Xeon).", "rough r²SCAN bands, with their saddles and descents, in our DFT code, 26 runs (154 atoms): 308 to 2,911 s each on 4 vCPUs (AMD EPYC, Intel Xeon).", "r²SCAN saddle search and single point, in our DFT code, 4 runs (154 atoms): 298 to 464 s each on 8 vCPUs (AMD EPYC, Intel Xeon).", "single points in HSE06, DD-PBE0, HISS, with the search for lower states, in our DFT code, 6 runs (154 atoms): 42 to 61 s each on one H100.", "HSE06 saddle search and single point, in our DFT code, 3 runs (154 atoms): 39 to 43 s each on one H100.", "r²SCAN relaxation and single point, in our DFT code, 3 runs (154 atoms): 216 to 426 s each on 8 vCPUs (AMD EPYC, Intel Xeon).", "HSE06 relaxation and single point, in our DFT code, 3 runs (154 atoms): 30 to 55 s each on one H100.", "the whole cell's rough r²SCAN force constants, by finite differences, in our DFT code, 4 runs (154 atoms): 180 to 219 s each on one H100."]}